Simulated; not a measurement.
{"series": "The slip by [0 0 1] on (1 1 0) in B2 NiAl, by normal strain", "what_changes": "the normal strain", "about": "These values are gathered from the members' own records, and the series may have further members that aren't given here. A pair of members is compared in the methods that have both. The methods disagree on it if two put it in opposite orders, each by more than any stated margin, and it's otherwise too close to tell if one is within that margin. Signs are counted likewise. A percentage is null where the mean size is within the margin. Agreement between methods doesn't show that they're right.", "quantities": [{"quantity": "the highest energy on the straight path, in mJ/m²", "methods_and_checks": [{"for": ["−3% of normal strain", "+3% of normal strain"], "about": "r²SCAN relaxed a member in the DFT code, with plane waves and PAW, and any other functional is a single point on that structure, scaled to its own volume but for HSE06 and TASK. The strain lies along the normal, with the plane's lattice held. Every functional's energy is at r²SCAN's constant normal stress, and counts the work done against that, which is most of the strain's effect, so their agreement on it says little. The energy of slip hasn't been checked against measurements. The effect of strain or of carriers hasn't been checked against measurements."}, {"for": ["none"], "about": "r²SCAN relaxed a member in the DFT code, with plane waves and PAW, and any other functional is a single point on that structure, scaled to its own volume but for HSE06 and TASK. The energy of slip hasn't been checked against measurements."}], "members": [{"member": "−3% of normal strain", "r2SCAN": 1821.0, "PBEsol": 1691.0, "RPBE": 1539.0, "LDA": 1714.0}, {"member": "none", "r2SCAN": 1449.0, "PBEsol": 1314.0, "RPBE": 1166.0, "LDA": 1338.0}, {"member": "+3% of normal strain", "r2SCAN": 1111.0, "PBEsol": 971.0, "RPBE": 824.0, "LDA": 996.0}], "agreement": {"margin": 5.0, "all methods": {"on_each_member's_sign": {"agree": 3, "disagree": 0}, "on_each_pair's_order": {"agree": 3, "disagree": 0}}, "PBEsol against r2SCAN": {"on_each_member's_sign": {"agree": 3, "disagree": 0}, "on_each_pair's_order": {"agree": 3, "disagree": 0}, "mean_difference": -135.0, "mean_absolute_difference_as_percent_of_the_mean_size": 9.2, "mean_absolute_difference_in_changes_between_members_as_percent_of_their_mean_size": 1.4}, "RPBE against r2SCAN": {"on_each_member's_sign": {"agree": 3, "disagree": 0}, "on_each_pair's_order": {"agree": 3, "disagree": 0}, "mean_difference": -284.0, "mean_absolute_difference_as_percent_of_the_mean_size": 19.4, "mean_absolute_difference_in_changes_between_members_as_percent_of_their_mean_size": 0.7}, "LDA against r2SCAN": {"on_each_member's_sign": {"agree": 3, "disagree": 0}, "on_each_pair's_order": {"agree": 3, "disagree": 0}, "mean_difference": -111.0, "mean_absolute_difference_as_percent_of_the_mean_size": 7.6, "mean_absolute_difference_in_changes_between_members_as_percent_of_their_mean_size": 1.1}}}, {"quantity": "the highest energy on the path that relaxes sideways, in mJ/m²", "methods_and_checks": [{"for": ["−3% of normal strain", "+3% of normal strain"], "about": "r²SCAN relaxed a member in the DFT code, with plane waves and PAW, and any other functional is a single point on that structure, scaled to its own volume but for HSE06 and TASK. The strain lies along the normal, with the plane's lattice held. Every functional's energy is at r²SCAN's constant normal stress, and counts the work done against that, which is most of the strain's effect, so their agreement on it says little. The energy of slip hasn't been checked against measurements. The effect of strain or of carriers hasn't been checked against measurements."}, {"for": ["none"], "about": "r²SCAN relaxed a member in the DFT code, with plane waves and PAW, and any other functional is a single point on that structure, scaled to its own volume but for HSE06 and TASK. The energy of slip hasn't been checked against measurements."}], "members": [{"member": "−3% of normal strain", "r2SCAN": 964.0, "PBEsol": 910.0, "RPBE": 816.0, "LDA": 936.0}, {"member": "none", "r2SCAN": 804.0, "PBEsol": 749.0, "RPBE": 653.0, "LDA": 776.0}, {"member": "+3% of normal strain", "r2SCAN": 670.0, "PBEsol": 613.0, "RPBE": 516.0, "LDA": 641.0}], "agreement": {"margin": 5.0, "all methods": {"on_each_member's_sign": {"agree": 3, "disagree": 0}, "on_each_pair's_order": {"agree": 3, "disagree": 0}}, "PBEsol against r2SCAN": {"on_each_member's_sign": {"agree": 3, "disagree": 0}, "on_each_pair's_order": {"agree": 3, "disagree": 0}, "mean_difference": -55.3, "mean_absolute_difference_as_percent_of_the_mean_size": 6.8, "mean_absolute_difference_in_changes_between_members_as_percent_of_their_mean_size": 1.0}, "RPBE against r2SCAN": {"on_each_member's_sign": {"agree": 3, "disagree": 0}, "on_each_pair's_order": {"agree": 3, "disagree": 0}, "mean_difference": -151.0, "mean_absolute_difference_as_percent_of_the_mean_size": 18.6, "mean_absolute_difference_in_changes_between_members_as_percent_of_their_mean_size": 2.0}, "LDA against r2SCAN": {"on_each_member's_sign": {"agree": 3, "disagree": 0}, "on_each_pair's_order": {"agree": 3, "disagree": 0}, "mean_difference": -28.3, "mean_absolute_difference_as_percent_of_the_mean_size": 3.5, "mean_absolute_difference_in_changes_between_members_as_percent_of_their_mean_size": 0.3}}}]}